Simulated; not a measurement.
{"formula": "Hf4RhIn", "space_group": "P4/mmm", "property": "Bader charges", "method": {"name": "r²SCAN, with Bader's analysis of the density", "program": "our DFT code", "known_error": "In our tests on over 100 crystals, our DFT code's and VASP's mean charges of an element differed by 0.01 e in the median, and by about 0.3 e at most, in perchlorates, where our DFT code's match a calculation with all the electrons."}, "notes": ["Sites are numbered by element in the order of the structure's list, and are given only where an element's atoms differ by 0.05 e or more.", "A Bader charge is not an oxidation state: in a salt it's usually smaller, and in an alloy it also counts how the atoms share the space.", "Our own script averages the atoms' charges, and gives any maximum of the density on a bond between two like atoms of a non-metal or metalloid to those atoms.", "Electrons between the atoms, as in an electride, count as an atom's unless the density has a maximum there.", "The values leave out spin–orbit coupling."], "structure": {"cell": {"a": 3.248, "c": 11.594}, "sites": [["Hf", "2g", 0, 0, 0.3181], ["Hf", "2h", 0.5, 0.5, 0.1418], ["Rh", "1a", 0, 0, 0], ["In", "1d", 0.5, 0.5, 0.5]], "relaxed_in": "r²SCAN", "starting_structure": "a guess, made by putting other elements into another crystal's structure, and relaxing or resizing it with learned potentials"}, "values": {"mean_charges_e": {"Hf": 0.67, "Rh": -1.73, "In": -0.94}, "charges_of_unlike_sites_e": {"Hf1": 0.24, "Hf2": 1.1}, "mean_basin_volumes_Å3": {"Hf": 18.5, "Rh": 22.4, "In": 25.9}}, "ground_state": {"method": "r²SCAN", "program": "our DFT code", "energy_above_hull_meV_per_atom": 0, "magnetic_order": "none"}, "run_times": {"this_property": ["Our DFT code, r²SCAN single point with Bader charges (6 atoms, 726 k-points): 26 s on 4 vCPUs (AMD EPYC)."]}}